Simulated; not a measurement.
{"series": "Ordered monolayers: R–COOH → RCOO* + ½ H₂; bare Nb(110); 4.34 molecules per nm²", "what_changes": "the tail", "about": "These values are gathered from the members' own records, and the series may have further members that aren't given here. A pair of members is compared in the methods that have both. The methods disagree on it if two put it in opposite orders, each by more than any stated margin, and it's otherwise too close to tell if one is within that margin. Signs are counted likewise. A percentage is null where the mean size is within the margin. Agreement between methods doesn't show that they're right.", "quantities": [{"quantity": "the energy of the equation, per molecule, in eV", "methods_and_checks": ["Plane-wave PAW DFT in VASP 6.6.1, at 0 K with no vibrations. rev-vdW-DF2 relaxed the structures, and r²SCAN+rVV10, optB88-vdW and BEEF-vdW are single points on those. These calculations missed our marks against measured monolayers, as their changes of work function are off by 69 to 87%, mostly too negative, and their energies are unchecked. A second, harder search of 55 random layers found a packing over 0.1 eV lower for 3 of them, by up to 0.3 eV (16%). It moved their changes of work function, which depend strongly on the packing, by about 0.14 eV (12%) on average, and by up to 1.6 eV."], "members": [{"member": "R = butyl", "note": "A carboxylate has bent over, and binds through its carbon too, with two single C–O bonds. Its dipole is unlike the upright form's.", "rev-vdW-DF2": -3.41, "r²SCAN+rVV10": -3.71, "optB88-vdW": -3.57, "BEEF-vdW": -2.81}, {"member": "R = phenyl", "note": "A carboxylate has bent over, and binds through its carbon too, with two single C–O bonds. Its dipole is unlike the upright form's.", "rev-vdW-DF2": -3.42, "r²SCAN+rVV10": -3.74, "optB88-vdW": -3.58, "BEEF-vdW": -2.79}, {"member": "R = octyl", "note": "A carboxylate has bent over, and binds through its carbon too, with two single C–O bonds. Its dipole is unlike the upright form's.", "rev-vdW-DF2": -3.75, "r²SCAN+rVV10": -4.04, "optB88-vdW": -4.04, "BEEF-vdW": -3.12}, {"member": "R = dodecyl", "note": "A carboxylate has bent over, and binds through its carbon too, with two single C–O bonds. Its dipole is unlike the upright form's.", "rev-vdW-DF2": -4.08, "r²SCAN+rVV10": -4.36, "optB88-vdW": -4.5, "BEEF-vdW": -3.42}, {"member": "R = octadecyl", "note": "A carboxylate has bent over, and binds through its carbon too, with two single C–O bonds. Its dipole is unlike the upright form's.", "rev-vdW-DF2": -4.57, "r²SCAN+rVV10": -4.84, "optB88-vdW": -5.21, "BEEF-vdW": -3.88}], "agreement": {"margin": 0.1, "all methods": {"on_each_member's_sign": {"agree": 5, "disagree": 0}, "on_each_pair's_order": {"agree": 9, "disagree": 0, "too_close_to_tell": 1}}, "r²SCAN+rVV10 against rev-vdW-DF2": {"on_each_member's_sign": {"agree": 5, "disagree": 0}, "on_each_pair's_order": {"agree": 9, "disagree": 0, "too_close_to_tell": 1}, "mean_difference": -0.292, "mean_absolute_difference_as_percent_of_the_mean_size": 7.6, "mean_absolute_difference_in_changes_between_members_as_percent_of_their_mean_size": 4.0}, "optB88-vdW against rev-vdW-DF2": {"on_each_member's_sign": {"agree": 5, "disagree": 0}, "on_each_pair's_order": {"agree": 9, "disagree": 0, "too_close_to_tell": 1}, "mean_difference": -0.334, "mean_absolute_difference_as_percent_of_the_mean_size": 8.7, "mean_absolute_difference_in_changes_between_members_as_percent_of_their_mean_size": 40.9}, "BEEF-vdW against rev-vdW-DF2": {"on_each_member's_sign": {"agree": 5, "disagree": 0}, "on_each_pair's_order": {"agree": 9, "disagree": 0, "too_close_to_tell": 1}, "mean_difference": 0.642, "mean_absolute_difference_as_percent_of_the_mean_size": 16.7, "mean_absolute_difference_in_changes_between_members_as_percent_of_their_mean_size": 7.0}}}, {"quantity": "the change of work function, in eV", "methods_and_checks": ["Plane-wave PAW DFT in VASP 6.6.1, at 0 K with no vibrations. rev-vdW-DF2 relaxed the structures, and r²SCAN+rVV10, optB88-vdW and BEEF-vdW are single points on those. These calculations missed our marks against measured monolayers, as their changes of work function are off by 69 to 87%, mostly too negative, and their energies are unchecked. A second, harder search of 55 random layers found a packing over 0.1 eV lower for 3 of them, by up to 0.3 eV (16%). It moved their changes of work function, which depend strongly on the packing, by about 0.14 eV (12%) on average, and by up to 1.6 eV."], "members": [{"member": "R = butyl", "note": "A carboxylate has bent over, and binds through its carbon too, with two single C–O bonds. Its dipole is unlike the upright form's.", "rev-vdW-DF2": -1.23, "r²SCAN+rVV10": -1.36, "optB88-vdW": -1.16, "BEEF-vdW": -1.08}, {"member": "R = phenyl", "note": "A carboxylate has bent over, and binds through its carbon too, with two single C–O bonds. Its dipole is unlike the upright form's.", "rev-vdW-DF2": -1.18, "r²SCAN+rVV10": -1.31, "optB88-vdW": -1.11, "BEEF-vdW": -1.03}, {"member": "R = octyl", "note": "A carboxylate has bent over, and binds through its carbon too, with two single C–O bonds. Its dipole is unlike the upright form's.", "rev-vdW-DF2": -1.23, "r²SCAN+rVV10": -1.37, "optB88-vdW": -1.16, "BEEF-vdW": -1.09}, {"member": "R = dodecyl", "note": "A carboxylate has bent over, and binds through its carbon too, with two single C–O bonds. Its dipole is unlike the upright form's.", "rev-vdW-DF2": -1.23, "r²SCAN+rVV10": -1.36, "optB88-vdW": -1.16, "BEEF-vdW": -1.08}, {"member": "R = octadecyl", "note": "A carboxylate has bent over, and binds through its carbon too, with two single C–O bonds. Its dipole is unlike the upright form's.", "rev-vdW-DF2": -1.24, "r²SCAN+rVV10": -1.37, "optB88-vdW": -1.16, "BEEF-vdW": -1.08}], "agreement": {"margin": 0.3, "all methods": {"on_each_member's_sign": {"agree": 5, "disagree": 0}, "on_each_pair's_order": {"agree": 0, "disagree": 0, "too_close_to_tell": 10}}, "r²SCAN+rVV10 against rev-vdW-DF2": {"on_each_member's_sign": {"agree": 5, "disagree": 0}, "on_each_pair's_order": {"agree": 0, "disagree": 0, "too_close_to_tell": 10}, "mean_difference": -0.132, "mean_absolute_difference_as_percent_of_the_mean_size": 10.8, "mean_absolute_difference_in_changes_between_members_as_percent_of_their_mean_size": null}, "optB88-vdW against rev-vdW-DF2": {"on_each_member's_sign": {"agree": 5, "disagree": 0}, "on_each_pair's_order": {"agree": 0, "disagree": 0, "too_close_to_tell": 10}, "mean_difference": 0.072, "mean_absolute_difference_as_percent_of_the_mean_size": 5.9, "mean_absolute_difference_in_changes_between_members_as_percent_of_their_mean_size": null}, "BEEF-vdW against rev-vdW-DF2": {"on_each_member's_sign": {"agree": 5, "disagree": 0}, "on_each_pair's_order": {"agree": 0, "disagree": 0, "too_close_to_tell": 10}, "mean_difference": 0.15, "mean_absolute_difference_as_percent_of_the_mean_size": 12.3, "mean_absolute_difference_in_changes_between_members_as_percent_of_their_mean_size": null}}}]}